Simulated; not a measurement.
{"formula": "CaRh2In9", "space_group": "P6/mmm", "property": "Bader charges", "method": {"name": "r²SCAN, with Bader's analysis of the density", "program": "our DFT code", "known_error": "In our tests on over 100 crystals, our DFT code's and VASP's mean charges of an element differed by 0.01 e in the median, and by about 0.3 e at most, in perchlorates, where our DFT code's match a calculation with all the electrons."}, "notes": ["Sites are numbered by element in the order of the structure's list, and are given only where an element's atoms differ by 0.05 e or more.", "A Bader charge is not an oxidation state: in a salt it's usually smaller, and in an alloy it also counts how the atoms share the space.", "Our own script averages the atoms' charges, and gives any maximum of the density on a bond between two like atoms of a non-metal or metalloid to those atoms.", "Electrons between the atoms, as in an electride, count as an atom's unless the density has a maximum there."], "structure": {"cell": {"a": 8.914, "c": 4.155}, "sites": [["Ca", "1a", 0, 0, 0], ["Rh", "2c", "1/3", "2/3", 0], ["In", "3f", 0.5, 0, 0], ["In", "6m", 0.203, 0.406, 0.5]], "relaxed_in": "r²SCAN", "starting_structure": "a guess, made by putting other elements into a structure that learned potentials had estimated from like compounds, and scaling its cell"}, "values": {"mean_charges_e": {"Ca": 1.42, "Rh": -0.98, "In": 0.06}, "charges_of_unlike_sites_e": {"In1": 0.28, "In2": -0.05}, "mean_basin_volumes_Å3": {"Ca": 19.2, "Rh": 20.3, "In": 25.1}}, "ground_state": {"method": "r²SCAN", "program": "our DFT code", "energy_above_hull_meV_per_atom": 54, "magnetic_order": "none"}, "run_times": {"this_property": ["Our DFT code, r²SCAN single point with Bader charges (12 atoms, 432 k-points): 39 s on 4 vCPUs (AMD EPYC)."]}}